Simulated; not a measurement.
{"reaction": "Ta(CH3)2Br3 + Al(CH3)3 → Ta(CH3)3Br2 + Al(CH3)2Br", "what": "Exchange of ligands in the gas: Br on Ta changes places with CH3 on the Al of Al(CH3)3.", "about": "One reaction of two uncharged molecules in the gas. The first is a precursor for atomic layer or chemical vapour deposition, a fragment of one or the product of its earlier exchanges, and the other a co-reactant, etchant, by-product or radical that it may meet. Such reactions run where doses overlap, and are only analogues of those on a surface. The reaction was listed by rule, so the same pair may react faster in another way, and its molecules may never have been made. Each is taken as a monomer, though some, such as BH3 and many of Al's, dimerise. Formulas show which atoms are joined, and no multiple bonds.", "method": {"program": "PySCF 2.15.1, in Gaussian basis sets with density fitting. Elements beyond Kr have scalar-relativistic core potentials, and lighter ones no relativity.", "search": "The learned potential OrbMol-v2 searched each molecule's shapes, conformers and spins. It sought the path from random guesses with the bonds half made, and by drawing the free molecules together, and followed each saddle down on both sides. Isomers of one complex are taken to interconvert freely.", "structures": "The lowest few forms of each molecule and the lowest path's saddles were relaxed in ωB97X-D3(BJ), in def2-TZVP with def2-SVP on C and H. So were that path's intermediates, and the reactants' complex and the deepest one where the potential binds them by over 34 kJ/mol, in one whole spin. That functional also gave the harmonic vibrations (by finite differences), the dipoles, the Mayer bond orders and the Hirshfeld charges, whose free atoms are spherical, spin-restricted Hartree–Fock ones.", "energies": "Single points on those structures in def2-TZVPD, with no counterpoise correction. ωB97M-V is the main method, and each molecule has the spin that is lowest in it. Open shells are unrestricted, and so is a singlet saddle, pair's complex or molecule with a partly filled d shell, where ωB97X-D3(BJ) finds that lower. Those states were tested for stability only in that functional, from which the others start. The d⁰ molecules of Cr, Ru and Os were tested too, unless a doubt says otherwise, but are taken as open shells only where all four functionals prefer that by 8 kJ/mol or more, since exact exchange favours it. Other singlet molecules are restricted and untested. r²SCAN has no exact exchange, and usually puts barriers too low. Spin–orbit coupling is left out, but for the levels of free O, OH and halogen atoms, which are from separate first-order PBE0 runs in our DFT code.", "CCSD(T)": "On restricted Hartree–Fock orbitals with a frozen core, in def2-TZVPP, plus MP2's change on going to def2-QZVPP. It isn't extrapolated to a complete basis. Transition metals' outer s and p shells, and the d shells of Ga to Br and In to I, are correlated in these valence bases with no counterpoise correction, which overbinds their saddles and complexes (by up to 26 kJ/mol, or 39%, in a few tests in MP2).", "thermal_terms": "Ideal gases at 1 bar, of rigid rotors with unscaled harmonic vibrations, each in one conformer. The entropy of modes under about 100 cm⁻¹ is damped by Grimme's formula. All the methods share these terms."}, "known_errors": ["Against measurements on small molecules, ωB97M-V missed three of our five marks. Its reaction enthalpies are off by 7 kJ/mol on average (8%) in 27 cases with no transition metal, which passed, and by 20 (24%) in 14 with one, which missed. Its 16 rates of abstraction are off threefold on average, which passed. Its 12 other rates are off twentyfold, and their changes between like cases by 106%, which missed. The worst are its only two of transition metals: Ti(NMe2)4 with NH3 is ten million times too slow, for no known reason, and Fe(CO)4 with H2, which changes spin, 20,000 times too fast. Its 20 activation energies are off by 7 kJ/mol (42%), which missed. In that order CCSD(T), which lacks that Ti case, is off by 6%, 16%, elevenfold, eightfold and 21%. Four more cases have no calculated rate. Nearly all the rates are of silanes and germanes, and none is of Mo, W, Ru, Rh or Ir, nor of an exchange between centres, a silylation, an addition to an oxo or a transfer of O.", "In 47 random cases with a rate, most of them small, a separate search from other random starts gave one over ten times higher in 1 (2%), by 300,000 times, and over ten times lower in 2.", "DFT refines only the potential's lowest saddle for a stage, unless that fails. "], "molecules": {"Ta(CH3)2Br3": {"spin": "singlet", "reacting_bonds": ["Ta–Br 2.47 Å, order 1.11"], "charges_e": ["Ta +0.59"], "dipole_D": 1.22, "symmetry_number": 2}, "Al(CH3)3": {"spin": "singlet", "reacting_bonds": ["Al–C 1.96 Å, order 1.05"], "dipole_D": 0.01, "symmetry_number": 6}, "Ta(CH3)3Br2": {"spin": "singlet", "reacting_bonds": ["Ta–C 2.14 Å, order 1.11"], "charges_e": ["Ta +0.65"], "dipole_D": 0.23, "symmetry_number": 6}, "Al(CH3)2Br": {"spin": "singlet", "reacting_bonds": ["Al–Br 2.27 Å, order 1.12"], "charges_e": ["Al +0.55"], "dipole_D": 2.3, "symmetry_number": 2}}, "reaction_enthalpy_at_298_K_kJ_mol": {"ωB97M-V": -23.0, "PW6B95-D3(BJ)": -16.6, "PBE0-D3(BJ)": -19.2, "r²SCAN-D4": -19.0, "CCSD(T)": -18.8, "range": "6.4 kJ/mol, 33% of their mean size", "signs": "agree"}, "of_which_zero_point_kJ_mol": 0.6, "reaction_entropy_at_298_K_J_mol_K": 1.8, "ωB97M-V_reaction_free_energy_at_1_bar_kJ_mol": {"100 °C": -23.9, "200 °C": -24.4, "300 °C": -24.9, "400 °C": -25.6}, "paths": [{"whole_spin": "singlet", "tries": 64, "path": "The lowest found, which DFT didn't confirm whole, so it has no rate. A lower one may exist.", "stages": [{"no_barrier": "On the potential the free reactants can fall together into an intermediate with both the old and the new bonds with no barrier. ωB97X-D3(BJ) single points at 24 places on that approach, from +4 to -63 kJ/mol over those molecules in their lowest spins, show none over 4 kJ/mol, though one between two of them wouldn't show, and that functional and basis tend to bind more than ωB97M-V does."}, {"no_saddle_in_DFT": "The potential has one between an intermediate with both the old and the new bonds and the products' complex. DFT converged no saddle from it.", "electronic_energy_of_the_potentials_saddle_over_the_free_reactants_kJ_mol": {"ωB97M-V": -53.9, "PW6B95-D3(BJ)": -50.8, "PBE0-D3(BJ)": -47.1, "r²SCAN-D4": -42.7, "range": "11.2 kJ/mol, 23% of their mean size", "signs": "agree"}}], "lowest_complexes_found": [{"what": "the products' complex", "enthalpy_over_the_free_reactants_at_298_K_kJ_mol": {"ωB97M-V": -76.6, "PW6B95-D3(BJ)": -73.6, "PBE0-D3(BJ)": -69.0, "r²SCAN-D4": -59.4, "range": "17.2 kJ/mol, 25% of their mean size", "signs": "agree"}, "entropy_at_298_K_J_mol_K": -190.0, "parting": ["Ta–Br 2.85 Å, order 0.45", "Al–C 3.65 Å, order 0.00"], "forming": ["Ta–C 2.14 Å, order 1.16", "Al–Br 2.41 Å, order 0.69"], "other_bonds_between_the_two": ["Br–Al 2.48 Å, order 0.55"], "charge_on_the_first_reactants_atoms_e": 0.11}, {"what": "an intermediate with both the old and the new bonds", "enthalpy_over_the_free_reactants_at_298_K_kJ_mol": {"ωB97M-V": -36.9, "PW6B95-D3(BJ)": -37.9, "PBE0-D3(BJ)": -33.8, "r²SCAN-D4": -25.9, "range": "12.0 kJ/mol, 36% of their mean size", "signs": "agree"}, "entropy_at_298_K_J_mol_K": -189.9, "parting": ["Ta–Br 2.77 Å, order 0.53", "Al–C 2.14 Å, order 0.52"], "forming": ["Ta–C 2.39 Å, order 0.68", "Al–Br 2.38 Å, order 0.64"], "charge_on_the_first_reactants_atoms_e": 0.07}, {"what": "the reactants' complex", "enthalpy_over_the_free_reactants_at_298_K_kJ_mol": {"ωB97M-V": -31.1, "PW6B95-D3(BJ)": -33.0, "PBE0-D3(BJ)": -32.3, "r²SCAN-D4": -28.5, "range": "4.5 kJ/mol, 14% of their mean size", "signs": "agree"}, "entropy_at_298_K_J_mol_K": -165.0, "parting": ["Ta–Br 2.53 Å, order 0.91", "Al–C 1.97 Å, order 1.04"], "forming": ["Ta–C 4.35 Å, order 0.00", "Al–Br 2.74 Å, order 0.26"], "charge_on_the_first_reactants_atoms_e": 0.24}]}], "run_times": ["search over shapes, conformers and spins, with the learned potential OrbMol-v2, 4 runs (10 to 15 atoms): 22 to 39 s each on 4 vCPUs (AMD EPYC, Intel Xeon).", "ωB97X-D3(BJ) relaxations and vibrations, and single points in four functionals, in PySCF, 2 runs (12 to 15 atoms): 734 to 1,187 s each on 8 vCPUs (AMD EPYC, Intel Xeon).", "ωB97X-D3(BJ) relaxations and vibrations, and single points in four functionals, in PySCF, 2 runs (10 to 13 atoms): 243 to 320 s each on 4 vCPUs (AMD EPYC).", "search for a reaction's path, with the learned potential OrbMol-v2 (25 atoms): 1,054 s on 16 vCPUs (AMD EPYC).", "ωB97X-D3(BJ) single points along a path, in PySCF (25 atoms): 1,038 s on 16 vCPUs (AMD EPYC).", "ωB97X-D3(BJ) saddle search and vibrations, and single points in four functionals, in PySCF (25 atoms): 40,162 s on 16 vCPUs (AMD EPYC).", "ωB97X-D3(BJ) relaxation of a complex, its vibrations, and single points in four functionals, in PySCF, 3 runs (25 atoms): 4,936 to 6,326 s each on 16 vCPUs (AMD EPYC).", "CCSD(T) in a triple-zeta basis, and MP2 in that and a quadruple-zeta one, in PySCF, 2 runs (12 to 15 atoms): 3,010 to 3,091 s each on 32 vCPUs (AMD EPYC).", "CCSD(T) in a triple-zeta basis, and MP2 in that and a quadruple-zeta one, in PySCF, 2 runs (10 to 13 atoms): 348 to 398 s each on 8 vCPUs (AMD EPYC)."]}